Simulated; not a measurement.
{"subject": "Diffusion of Ga along the coincidence interface of Rh(111) with Al-terminated α-Al2O3(0001)", "series": ["Solutes and the host's own atoms diffusing along the coincidence interface of Rh(111) with Al-terminated α-Al2O3(0001), in which the moving element changes", "Diffusion of Ga along interfaces of Rh (fcc), in which the liner or cap changes"], "method": "Plane-wave PAW r²SCAN, at a cutoff of 540 eV, with no spin–orbit coupling, zero-point energy, tunnelling or entropy. The periodic cell has 164 sites and one defect, 9.3 Å from its images. Its size is fixed, as are the atoms at its second interface, 15.2 Å away through the Rh and 9.7 Å on the other side. The perfect crystal's cell has 108 sites, and meshes that are about as dense. A learned potential proposed the defect's forms and the hops between them, some of several atoms at once, from 4.5 Å into the Rh, where heights are negative, to 1.0 Å beyond the interface. The guest wasn't tried on the sites of the Al2O3 or inside that, where it may lie lower. An optimiser of ours then relaxed on r²SCAN's forces the forms that might be lowest, and the forms and saddles of the lowest routes, aiming at 0.03 eV/Å, on 6 k-points and with a Gaussian smearing of 0.25 eV. Those runs had no spin. It passed by those of the host's hops that the potential, corrected by the case's DFT results, put about 0.3 eV or more under their route's top. Hops in which atoms pass from site to site in a ring round the cell were left out. Each relaxed hop was traced from end to end, in steps that move no atom by more than about 1 Å, so a short one may have no points but its ends and its top. No frequencies were calculated. Each energy is a single point on 33 k-points, with a search for lower electronic states, extrapolated from a smearing of 0.15 eV. There the program solves a few k-points and interpolates to the rest, and the search's trials take a coarser mesh. The other methods are such single points on r²SCAN's deciding structures, on 33 k-points, scaled to their own volume of Rh: PBEsol (510 eV, lengths × 0.9943) and RPBE (510 eV, lengths × 1.0142). Lengths, charges and moments are r²SCAN's. A route is a chain of hops that carries Ga on without end, at least partly along the named direction, and its migration barrier is its highest point over that defect's lowest form. A guest and its vacancy or extra atom travel together, within about half the cell's width, so routes on which they part are left out. Each activation energy counts from the lowest state in its own cell, so where the interface binds the mover it can have a higher one than the crystal and still carry more. An activation energy adds the cost of forming that defect from the lowest state of Ga in the same cell, with the host's atoms taken from or given to the perfect crystal.", "known_errors": "In random cases without a gap, a second search, twice as hard and on another potential, changed the easiest direction's value by 0.03 eV on average (2% of the mean value), and by over 0.1 eV in 4 of 32, and the other direction's by 0.02 eV on average (1% of the mean value), and by over 0.1 eV in 3 of 32. In tests, mostly of metals' grain boundaries, a new search in a cell of about twice the area changed the easiest direction's value by 0.15 eV on average (8% of the mean value), and by over 0.1 eV in 7 of 12, and the other direction's by 0.13 eV on average (6% of the mean value), and by over 0.1 eV in 3 of 11. One ordered boundary or interface at 0 K isn't a real one, which is more disordered and has many routes.", "lab_check": "This sort missed its lab check, of activation energies along wires' interfaces. Differences between liners or caps were off by 0.39 eV, or 128% of their measured size. Real liners and caps are often amorphous, and ours are crystals.", "clean_interface": {"method": "r²SCAN", "surface_cells_of_wire_and_partner": [3, 1], "angle_between_their_shortest_lattice_vectors_deg": 30.0, "wire_strain_percent": 0, "partner_principal_strains_percent": [-2.2, -2.2], "wire_thickness_A": 15.2, "partner_thickness_A": 9.7, "wire_atoms_in_a_full_layer": 12, "wire_atoms_added_at_the_interface": 0, "wires_outer_layers": [{"atoms": 12, "spacing_from_the_partners_first_layer_A": 1.94}], "pairs_across_the_interface": {"Rh-Al": {"shortest_A": 2.54, "within_3.16_A": {"pairs_per_nm2": 16.0, "mean_A": 2.54}}, "Rh-O": {"shortest_A": 2.33, "within_2.5_A": {"pairs_per_nm2": 16.0, "mean_A": 2.33}}}, "work_of_separation_J_m2": 1.43, "work_of_parting_one_layer_within_the_wire_J_m2": 4.7, "found_by": "learned potentials' searches over translations and the number of the wire's atoms, with the lowest forms relaxed in r²SCAN. The orientation and termination were chosen, and the interface was kept sharp.", "works_between_the_materials": "They're of this form in a slab with the oxide's far face bare, since a second interface raises them."}, "in_the_perfect_crystal": [{"defect": "Ga on a site", "searched": {"PET-MAD": {"starts": 5, "forms": 1}, "r²SCAN": {"forms": 1}}, "forms": [{"form": "A", "Ga": {"neighbours_A": {"Rh": [2.69, 2.69, 2.69, 2.69, 2.69, 2.69, 2.69, 2.69, 2.69, 2.69, 2.69, 2.69]}, "next_atom_beyond_those_A": 3.79, "Voronoi_volume_A3": 13.7, "from_the_nearest_Rh_site_A": 0.0, "Bader_charge_e": 0.68}, "over_the_lowest_form_eV": {"r²SCAN": 0.0}}], "lowest_form_over_the_lowest_state_of_Ga_here_eV": {"r²SCAN": 0.0, "PBEsol": 0.0, "RPBE": 0.0}}, {"defect": "Ga in place of Rh, with one Rh vacancy", "searched": {"PET-MAD": {"starts": 20, "forms": 4, "paths": 8}, "r²SCAN": {"forms": 3, "paths": 2}}, "forms": [{"form": "A", "Ga": {"neighbours_A": {"Rh": [2.63, 2.63, 2.63, 2.63, 2.68, 2.68, 2.73, 2.73, 2.73, 2.73, 2.77]}, "next_atom_beyond_those_A": 3.7, "Voronoi_volume_A3": 14.8, "from_the_nearest_Rh_site_A": 0.09, "Bader_charge_e": 0.65}, "emptiest_Rh_site_before_it_was_emptied": {"neighbours_A": {"Rh": [2.69, 2.69, 2.69, 2.69, 2.69, 2.69, 2.69, 2.69, 2.69, 2.69, 2.69, 2.69]}, "next_atom_beyond_those_A": 3.8, "Voronoi_volume_A3": 13.7}, "nearest_atom_to_that_site_now_A": 2.59, "Ga_to_that_A": 2.59, "over_the_lowest_form_eV": {"r²SCAN": 0.0}}, {"form": "B", "Ga": {"neighbours_A": {"Rh": [2.67, 2.67, 2.67, 2.67, 2.69, 2.69, 2.7, 2.7, 2.7, 2.7, 2.7, 2.74]}, "next_atom_beyond_those_A": 3.77, "Voronoi_volume_A3": 13.8, "from_the_nearest_Rh_site_A": 0.04, "Bader_charge_e": 0.69}, "emptiest_Rh_site_before_it_was_emptied": {"neighbours_A": {"Rh": [2.69, 2.69, 2.69, 2.69, 2.69, 2.69, 2.69, 2.69, 2.69, 2.69, 2.69, 2.69]}, "next_atom_beyond_those_A": 3.8, "Voronoi_volume_A3": 13.7}, "nearest_atom_to_that_site_now_A": 2.63, "Ga_to_that_A": 5.34, "over_the_lowest_form_eV": {"r²SCAN": 0.05}}], "lowest_form_over_the_lowest_state_of_Ga_here_eV": {"r²SCAN": 1.72, "PBEsol": 1.93, "RPBE": 1.6}, "main_hops": [{"hop": 1, "between_forms": ["A", "A"], "atoms_that_move_A": [["Ga", 2.5]], "Ga_at_the_top": {"neighbours_A": {"Rh": [2.4, 2.41, 2.41, 2.41]}, "next_atom_beyond_those_A": 2.94, "Voronoi_volume_A3": 17.0, "Bader_charge_e": 0.72}, "top_over_its_two_ends_eV": {"r²SCAN": [0.58, 0.58]}, "top_over_the_lowest_form_eV": {"r²SCAN": 0.58}}, {"hop": 2, "between_forms": ["A", "A"], "atoms_that_move_A": [["Rh", 2.63]], "Rh_at_the_top": {"neighbours_A": {"Ga": [2.41], "Rh": [2.45, 2.48, 2.55, 2.82, 2.82, 3.03, 3.03]}, "next_atom_beyond_those_A": 3.42, "Voronoi_volume_A3": 17.3, "Bader_charge_e": -0.05}, "top_over_its_two_ends_eV": {"r²SCAN": [1.64, 1.64]}, "top_over_the_lowest_form_eV": {"r²SCAN": 1.64}}], "lowest_route_in_any_direction": {"hops_in_a_repeat": 4, "repeat_A": 2.69, "highest_hop": 2, "migration_barrier_eV": {"r²SCAN": 1.64, "PBEsol": 1.78, "RPBE": 1.54}}}, {"defect": "Ga as an interstitial, or on a site beside an interstitial Rh atom", "not_calculated": "The learned potential put this defect's forms, and any routes that it found, over 1 eV above another's."}], "at_the_interface": [{"defect": "Ga on a site", "searched": {"PET-MAD": {"starts": 20, "forms": 4}, "r²SCAN": {"forms": 4}}, "forms": [{"form": "A", "Ga": {"height_A": -3.14, "neighbours_A": {"Rh": [2.64, 2.64, 2.64, 2.68, 2.68, 2.68, 2.68, 2.68, 2.68, 2.68, 2.68, 2.69]}, "next_atom_beyond_those_A": 3.79, "Voronoi_volume_A3": 13.4, "from_the_nearest_Rh_site_A": 0.02, "moment_muB": -0.0}, "over_the_lowest_form_eV": {"r²SCAN": 0.0}}], "lowest_form_over_the_lowest_state_of_Ga_here_eV": {"r²SCAN": 0.0, "PBEsol": 0.0, "RPBE": 0.0}}, {"defect": "Ga in place of Rh, with one Rh vacancy", "searched": {"PET-MAD": {"starts": 82, "forms": 63, "paths": 202}, "r²SCAN": {"forms": 11, "paths": 7, "further_tops_looked_at": 2}}, "forms": [{"form": "A", "Ga": {"height_A": -0.73, "neighbours_A": {"O": [2.08]}, "next_atom_beyond_those_A": 2.57, "Voronoi_volume_A3": 14.8, "from_the_nearest_Rh_site_A": 0.26, "Bader_charge_e": 0.82, "moment_muB": -0.0}, "emptiest_Rh_site_before_it_was_emptied": {"height_A": -0.97, "neighbours_A": {"O": [2.33], "Al": [2.54], "Rh": [2.61, 2.61, 2.62, 2.62, 2.66, 2.67, 2.71, 2.84, 2.84]}, "next_atom_beyond_those_A": 3.47, "Voronoi_volume_A3": 13.5}, "nearest_atom_to_that_site_now_A": 2.31, "Ga_to_that_A": 2.52, "host_atoms_well_off_their_sites": 1, "over_the_lowest_form_eV": {"r²SCAN": 0.0}}, {"form": "B", "Ga": {"height_A": -0.76, "neighbours_A": {"O": [2.09]}, "next_atom_beyond_those_A": 2.54, "Voronoi_volume_A3": 14.8, "from_the_nearest_Rh_site_A": 0.21, "Bader_charge_e": 0.82, "moment_muB": -0.0}, "emptiest_Rh_site_before_it_was_emptied": {"height_A": -0.97, "neighbours_A": {"O": [2.33], "Al": [2.54], "Rh": [2.61, 2.61, 2.62, 2.62, 2.66, 2.67, 2.71, 2.84, 2.84]}, "next_atom_beyond_those_A": 3.47, "Voronoi_volume_A3": 13.5}, "nearest_atom_to_that_site_now_A": 2.33, "Ga_to_that_A": 2.63, "host_atoms_well_off_their_sites": 1, "over_the_lowest_form_eV": {"r²SCAN": 0.03}}, {"form": "C", "Ga": {"height_A": -0.75, "neighbours_A": {"O": [2.07]}, "next_atom_beyond_those_A": 2.59, "Voronoi_volume_A3": 13.8, "from_the_nearest_Rh_site_A": 0.23, "Bader_charge_e": 0.88, "moment_muB": -0.0}, "emptiest_Rh_site_before_it_was_emptied": {"height_A": -0.97, "neighbours_A": {"O": [2.33], "Al": [2.54], "Rh": [2.61, 2.61, 2.62, 2.62, 2.66, 2.67, 2.71, 2.84, 2.84]}, "next_atom_beyond_those_A": 3.47, "Voronoi_volume_A3": 13.5}, "nearest_atom_to_that_site_now_A": 2.31, "Ga_to_that_A": 5.26, "host_atoms_well_off_their_sites": 1, "over_the_lowest_form_eV": {"r²SCAN": 0.08}}, {"form": "D", "Ga": {"height_A": -0.74, "neighbours_A": {"O": [2.08]}, "next_atom_beyond_those_A": 2.54, "Voronoi_volume_A3": 14.6, "from_the_nearest_Rh_site_A": 0.25, "Bader_charge_e": 0.82, "moment_muB": -0.0}, "emptiest_Rh_site_before_it_was_emptied": {"height_A": -0.97, "neighbours_A": {"O": [2.33], "Al": [2.54], "Rh": [2.61, 2.61, 2.62, 2.62, 2.66, 2.67, 2.71, 2.84, 2.84]}, "next_atom_beyond_those_A": 3.47, "Voronoi_volume_A3": 13.5}, "nearest_atom_to_that_site_now_A": 2.38, "Ga_to_that_A": 2.79, "host_atoms_well_off_their_sites": 1, "over_the_lowest_form_eV": {"r²SCAN": 0.6}}, {"form": "E", "Ga": {"height_A": -0.74, "neighbours_A": {"O": [2.08]}, "next_atom_beyond_those_A": 2.54, "Voronoi_volume_A3": 14.7, "from_the_nearest_Rh_site_A": 0.24, "Bader_charge_e": 0.82, "moment_muB": -0.0}, "emptiest_Rh_site_before_it_was_emptied": {"height_A": -0.97, "neighbours_A": {"O": [2.33], "Al": [2.54], "Rh": [2.61, 2.61, 2.62, 2.62, 2.66, 2.67, 2.71, 2.84, 2.84]}, "next_atom_beyond_those_A": 3.47, "Voronoi_volume_A3": 13.5}, "nearest_atom_to_that_site_now_A": 2.38, "Ga_to_that_A": 2.77, "host_atoms_well_off_their_sites": 1, "over_the_lowest_form_eV": {"r²SCAN": 0.6}}], "main_hops": [{"hop": 1, "between_forms": ["D", "one that isn't listed"], "atoms_that_move_A": [["Rh", 2.39]], "Rh_at_the_top": {"height_A": -0.97, "neighbours_A": {"Ga": [2.38], "Rh": [2.49, 2.55, 2.75, 2.77], "O": [2.62, 2.74]}, "next_atom_beyond_those_A": 3.15, "Voronoi_volume_A3": 16.7, "Bader_charge_e": 0.06, "moment_muB": 0.62}, "top_over_the_lowest_form_eV": {"r²SCAN": 1.45}}, {"hop": 2, "between_forms": ["D", "E"], "atoms_that_move_A": [["Ga", 2.71]], "Ga_at_the_top": {"height_A": -0.62, "neighbours_A": {"Rh": [2.35, 2.4, 2.63], "O": [2.41, 2.41], "Al": [2.85]}, "next_atom_beyond_those_A": 3.0, "Voronoi_volume_A3": 16.5, "Bader_charge_e": 0.91, "moment_muB": -0.0}, "top_over_its_two_ends_eV": {"r²SCAN": [0.86, 0.86]}, "top_over_the_lowest_form_eV": {"r²SCAN": 1.46}}, {"hop": 3, "between_forms": ["E", "A"], "atoms_that_move_A": [["Rh", 2.39]], "Rh_at_the_top": {"height_A": -0.99, "neighbours_A": {"Ga": [2.37], "Rh": [2.48, 2.55, 2.76, 2.76], "O": [2.66, 2.79]}, "next_atom_beyond_those_A": 3.16, "Voronoi_volume_A3": 16.8, "Bader_charge_e": 0.04, "moment_muB": 0.59}, "top_over_its_two_ends_eV": {"r²SCAN": [0.92, 1.52]}, "top_over_the_lowest_form_eV": {"r²SCAN": 1.52}}], "lowest_route_along_[-101]": {"hops_in_a_repeat": 14, "repeat_A": {"[-101]": 4.03, "[1-21]": 2.33}, "highest_hop": 3, "migration_barrier_eV": {"r²SCAN": 1.52, "PBEsol": 1.66, "RPBE": 1.37}}, "lowest_route_along_[1-21]": {"hops_in_a_repeat": 14, "repeat_A": {"[-101]": 4.03, "[1-21]": 2.33}, "highest_hop": 3, "migration_barrier_eV": {"r²SCAN": 1.52, "PBEsol": 1.66, "RPBE": 1.37}}}, {"defect": "Ga as an interstitial, or on a site beside an interstitial Rh atom", "not_calculated": "The learned potential put this defect's forms, and any routes that it found, over 1 eV above another's."}], "no_result": "These searches give no activation energy along the interface, since its energies there include the clean cell's own gain.", "run_times": ["search for forms and paths on the learned potential PET-MAD, 11 runs (107 to 164 atoms): 3 to 1,119 s each on 8 vCPUs (AMD EPYC, Intel Xeon).", "search for forms and paths on the learned potential PET-MAD, 2 runs (163 to 165 atoms): 1,309 to 1,553 s each on 16 vCPUs (AMD EPYC).", "force constants on the learned potential PET-MAD, from which DFT's optimiser starts, 7 runs (163 to 164 atoms): 86 to 175 s each on 8 vCPUs (AMD EPYC, Intel Xeon).", "r²SCAN relaxations of forms, paths and saddles in the DFT code, 8 runs (163 to 164 atoms): 27 to 113 s each on one H100.", "r²SCAN single point, with a search for lower electronic states, in the DFT code, 14 runs (107 to 164 atoms): 40 to 118 s each on one H100.", "PBEsol stresses of the perfect crystal, for its lattice, in the DFT code (1 atoms): 6 s on 16 vCPUs (AMD EPYC).", "PBEsol single point, with a search for lower electronic states, in the DFT code, 9 runs (107 to 164 atoms): 22 to 50 s each on one H100.", "RPBE stresses of the perfect crystal, for its lattice, in the DFT code (1 atoms): 5 s on 16 vCPUs (AMD EPYC).", "RPBE single point, with a search for lower electronic states, in the DFT code, 9 runs (107 to 164 atoms): 24 to 35 s each on one H100.", "r²SCAN single point, with a search for lower electronic states, in the DFT code, 2 runs (108 to 164 atoms): 37 to 96 s each on one H200.", "PBEsol single point, with a search for lower electronic states, in the DFT code (164 atoms): 34 s on one H200.", "RPBE single point, with a search for lower electronic states, in the DFT code (164 atoms): 40 s on one H200.", "r²SCAN relaxations of forms, paths and saddles in the DFT code, 5 runs (107 to 108 atoms): 347 to 738 s each on 8 vCPUs (AMD EPYC 9755)."]}